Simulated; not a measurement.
{"formula": "Fr2RbTlBr6", "space_group": "Fm-3m", "property": "effective masses", "method": {"name": "r²SCAN+rVV10 without spin–orbit coupling or phonons, as the bare bands' conductivity masses, averaged over each edge's carriers at 300 K", "program": "The DFT code and BoltzTraP2 26.3.1", "known_error": "In our tests against HSE06 with spin–orbit coupling, r²SCAN's mean masses were 8% off for the electrons of 12 semiconductors and 13% off for the holes of nine, which were mostly too light."}, "notes": ["The distance to the next band is the least at one k-point, among the states within 0.1 eV of the edge.", "Spin–orbit coupling on its heavy atoms can change the masses markedly.", "Spin–orbit coupling splits a degenerate valence top, and in our tests on nine cubic crystals made the holes' density-of-states mass 1.8 times lighter.", "The remaining notes are on the crystal's structure and ground state.", "Nearly all the compounds of Fr from which the hull is built are copies of like elements' compounds, so a missing competing phase is likelier than usual.", "The gap of a halide in r²SCAN+rVV10 is typically 25 to 35% too narrow, by our tests."], "structure": {"cell": {"a": 11.79}, "sites": [["Fr", "8c", 0.25, 0.25, 0.25], ["Rb", "4a", 0, 0, 0], ["Tl", "4b", 0.5, 0.5, 0.5], ["Br", "24e", 0.2683, 0, 0]], "relaxed_in": "r²SCAN+rVV10", "starting_structure": "a guess, made by putting other elements into another crystal's structure, with its cell estimated from like compounds, by learned potentials and a fit to DFT's volumes"}, "values": {"electron_mass_mₑ": 0.47, "electron_density_of_states_mass_mₑ": 0.45, "effective_density_of_conduction_states_at_300_K_per_cm3": 7.6e+18, "conduction_bottom_at": "Γ", "distance_to_the_next_conduction_band_eV": 2.89, "hole_mass_mₑ": 2.9, "hole_density_of_states_mass_mₑ": 9.8, "effective_density_of_valence_states_at_300_K_per_cm3": 7.6e+20, "valence_top_at": "Γ", "distance_to_the_next_valence_band_eV": 0.0}, "ground_state": {"method": "r²SCAN+rVV10", "program": "dft", "energy_above_hull_meV_per_atom": 40, "magnetic_order": "none"}, "notes_on_the_results": {"notes": ["Three bands meet at the valence top, to within 5 meV."]}, "run_times": {"this_property": ["r²SCAN+rVV10 single point with band energies, 3 runs (10 atoms, 3×3×3 k-mesh): from 26 s (bands at 1 k-point) to 34 s (bands at 33 k-points) on 4 vCPUs (Intel Xeon), summing to 87 s.", "r²SCAN+rVV10 single point with band energies, 4 runs (10 atoms, 3×3×3 k-mesh): from 14 s (bands at 61 k-points) to 55 s (bands at 185 k-points) on 16 vCPUs (Intel Xeon), summing to 2.5 min.", "BoltzTraP2, band interpolation and Boltzmann transport (10 atoms, 9 bands, 265 irreducible k-points): 8 s on 4 vCPUs (AMD EPYC).", "Together these used 47 vCPU-minutes."]}}